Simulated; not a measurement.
{"material": "Fm-3m KF(100) on R3m GeTe(11-20)", "family": "junctions of semiconductors and insulators", "design": {"substrate": "GeTe", "film": "KF", "fit": 1}, "method": "One abrupt interface between two stoichiometric slabs in vacuum, at 0 K, with the film strained to the substrate. Indices are on the axes of each space group's standard setting. Each crystal was relaxed beforehand in r²SCAN+rVV10 in VASP. The learned potential PET-MAD ranked its faces and endings, and with D3 chose the arrangement, and but for magnetic metals and some other magnets set the film's thinning and inner displacements and each slab's far face, which DFT holds as they are. r²SCAN+rVV10 in our DFT code (PAW, 480 eV, dipole correction) relaxed up to 6 Å on each side of the interface, and the same atoms of each slab alone, for up to three pairs of endings. The values are those of the pair with the highest work of separation less the cost of its two cuts, which is the potential's less what the bare slabs gain in DFT. Band edges are those of the unstrained bulk crystals in HSE06, plus any spin–orbit shift, lined up by the atoms' potentials in each slab's middle, and followed to the interface along any field there. The spin–orbit shifts of GeTe are HSE06's own, on that build. They're how far the whole zone's edges move, against the mean potential, when the coupling is turned on.", "check_against_measurements": {"summary": "The valence offsets were compared with published measurements on 103 pairs, whatever face was measured, and the conduction offsets on 40, many of them derived from measured gaps. They were 0.91 and 0.93 eV off (root mean square). Half of the valence offsets were within 0.38 eV, but 19 missed by over 1 eV, and the worst by 3.9 eV. Sorted afterwards, those with a face that is said to be made neutral by a partly filled plane, or with a warning of a field, did no better than predicting no change, and those with a gap of over 6 eV were about 1.2 eV off. The work and the dipole are unchecked. About a fifth of the library was added after this comparison: most of its magnets, ordered alloys and semimetals, every crystal of over 24 atoms, and those with Pr, Nd or a noble gas.", "properties": {"valence offset": {"bar": "missed, with a mean error in a change of 0.92 eV, against a bar of 0.35 and 1.76 for predicting no change", "least_change_taken_as_resolved": "0.95 eV"}, "conduction offset": {"bar": "missed, with a mean error in a change of 0.70 eV, against a bar of 0.35 and 1.42 for predicting no change", "least_change_taken_as_resolved": "0.95 eV"}}}, "known_limit": "Our DFT code often warns that a k-mesh, which is shifted off Γ, lacks the crystal's symmetry. For 107 bulk crystals with that warning, the HSE06 gaps were within 0.1 eV of VASP's. Its effect on the slabs is untested.", "warnings": ["Nothing tests how far the two crystals would react in time, or whether this interface could be grown. Other faces, endings or oxygen contents can give very different values."], "caution": "Some of these results are doubtful; see the notes after them.", "substrate": {"formula": "GeTe", "space_group": "R3m", "lattice_lengths_A": [4.177, 4.177, 10.751], "face": "(11-20)", "cells_in_the_ending": 1, "outer_planes_before_relaxing": "GeTe, GeTe at 2.1 Å", "on_the_relaxed_bare_face": "each element's outermost atom lies at a depth of 0.0 Å for Te and 0.2 Å for Ge", "hse06_gap_eV": 0.6, "r2scan_rvv10_gap_without_spin_orbit_coupling_eV": 0.55, "spin_orbit_coupling_included": true, "bare_ionisation_energy_eV": 4.65, "bare_electron_affinity_eV": 4.05}, "film": {"formula": "KF", "space_group": "Fm-3m", "lattice_lengths_A": [5.277, 5.277, 5.277], "face": "(100)", "cells_in_the_ending": 1, "outer_planes_before_relaxing": "KF, KF at 2.6 Å", "on_the_relaxed_bare_face": "each element's outermost atom lies at a depth of 0.0 Å for K and 0.0 Å for F", "note": "The lattice lengths are the unstrained crystal's, and the bare levels the strained film's.", "hse06_gap_eV": 8.4, "r2scan_rvv10_gap_without_spin_orbit_coupling_eV": 6.93, "spin_orbit_coupling_included": false, "bare_ionisation_energy_eV": 7.57, "bare_electron_affinity_eV": -0.83}, "fit": "6 cells of KF(100) on 3 of GeTe(11-20), with [011] along [1-100], in 77.8 Å² and 150 atoms; the film is strained by −3.1% and −4.0% in the plane and +1.4% along its normal", "values": {"valence_offset_eV": -3.39, "conduction_offset_eV": 4.41, "work_of_separation_J_per_m2": 0.19, "shortest_distance_across_A": 3.48, "interface_dipole_eV": -0.47, "alignment": "straddling (type I), with the lower conduction edge in GeTe and the higher valence edge in GeTe"}, "standard_errors": {}, "definitions": {"valence_offset_eV": "The film's valence edge less the substrate's.", "conduction_offset_eV": "The film's conduction edge less the substrate's.", "work_of_separation_J_per_m2": "The energy to part the interface into two relaxed slabs, with the film still strained.", "shortest_distance_across_A": "The shortest distance between an atom of the substrate and one of the film.", "interface_dipole_eV": "How far joining raises the film's levels against the substrate's, from where a common vacuum level puts them."}, "search": ["the learned potential PET-MAD, with D3's dispersion, relaxed 32 placings, and has a work of separation of 0.28 J/m² for this one", "GeTe ends, before relaxing and in one cell of its face, in GeTe, GeTe at 2.1 Å", "KF ends, before relaxing and in one cell of its face, in KF, KF at 2.6 Å"], "other_endings": [], "bonding": "shortest distance across 3.48 Å (F–Te, the film's atom first); contacts within 1.17 times their covalent radii and 0.7 Å of both atoms' shortest: K–Ge 2.6 per nm² at 3.67–3.73 Å, K–Te 5.1 per nm² at 3.78–3.94 Å", "structure": {"cell_A": [[-4.039, 6.002, 0.0], [-8.92, -6.002, 0.0], [0.0, 0.0, 53.76]], "symbols": "Ge Te Ge Te Ge Te Ge Te Ge Te Ge Te Ge Te Ge Te Ge Te Ge Te Ge Te Ge Te Ge Te Ge Te Ge Te Ge Te Ge Te Ge Te Ge Te Ge Te Ge Te Ge Te Ge Te Ge Te Ge Te Ge Te Ge Te Ge Te Ge Te Ge Te Ge Te Ge Te Ge Te K F K F K F K F K F K F K F K F K F K F K F K F K F K F K F K F K F K F K F K F K F K F K F K F K F K F K F K F K F K F K F K F K F K F K F K F K F K F K F K F K F K F", "substrate_atoms": 66, "positions_from_the_learned_potential_A": [[-0.3, 0.07, 6.95], [-4.53, 2.76, 6.68], [-6.56, 2.94, 8.56], [-2.52, -0.22, 8.75], [-0.09, 0.08, 11.03], [-4.5, 2.79, 10.95], [-6.36, 2.99, 13.01], [-2.47, -0.21, 13.01], [-4.06, 5.99, 15.1], [-4.49, 2.79, 15.1], [-6.36, 2.99, 17.19], [-2.47, -0.21, 17.19], [-4.06, 5.99, 19.28], [-4.49, 2.79, 19.28], [-6.36, 2.99, 21.36], [-2.47, -0.21, 21.36], [-0.09, 0.06, 23.34], [-4.51, 2.78, 23.45], [-6.57, 2.9, 25.77], [-2.52, -0.25, 25.62], [-0.26, 0.03, 27.43], [-4.55, 2.72, 27.64], [-8.94, 0.07, 6.95], [-9.13, -3.24, 6.68], [-2.24, 2.94, 8.56], [-11.16, -0.22, 8.75], [-8.73, 0.08, 11.03], [-9.1, -3.21, 10.95], [-2.04, 2.99, 13.01], [-11.11, -0.21, 13.01], [-8.66, -0.01, 15.1], [-9.09, -3.21, 15.1], [-2.04, 2.99, 17.19], [-11.11, -0.21, 17.19], [-8.66, -0.01, 19.28], [-9.09, -3.21, 19.28], [-2.04, 2.99, 21.36], [-11.11, -0.21, 21.36], [-8.73, 0.06, 23.35], [-9.11, -3.22, 23.44], [-2.23, 2.9, 25.75], [-11.14, -0.26, 25.61], [-8.92, 0.03, 27.43], [-9.14, -3.28, 27.64], [-4.62, 0.07, 6.95], [-8.85, 2.76, 6.68], [-6.84, -3.07, 8.56], [-6.84, -0.22, 8.75], [-4.41, 0.08, 11.03], [-4.78, -3.21, 10.95], [-6.64, -3.01, 13.01], [-6.79, -0.21, 13.01], [-4.34, -0.01, 15.1], [-8.81, 2.79, 15.1], [-6.64, -3.01, 17.19], [-6.79, -0.21, 17.19], [-4.34, -0.01, 19.28], [-4.77, -3.21, 19.28], [-6.64, -3.01, 21.36], [-6.79, -0.21, 21.36], [-4.41, 0.06, 23.35], [-4.79, -3.22, 23.44], [-6.82, -3.11, 25.77], [-6.82, -0.26, 25.64], [-4.6, 0.04, 27.43], [-8.86, 2.72, 27.68], [-7.4, -2.89, 47.08], [-6.92, -0.39, 47.06], [-6.91, -0.38, 44.4], [-7.39, -2.88, 44.4], [-7.4, -2.89, 41.72], [-6.92, -0.39, 41.72], [-6.92, -0.39, 39.04], [-7.4, -2.89, 39.04], [-7.4, -2.89, 36.37], [-6.92, -0.39, 36.37], [-6.92, -0.39, 33.62], [-7.4, -2.89, 33.67], [-7.41, -2.89, 30.93], [-6.94, -0.37, 30.92], [-4.43, -0.89, 47.08], [-3.95, 1.61, 47.06], [-3.94, 1.62, 44.4], [-4.42, -0.88, 44.4], [-4.43, -0.89, 41.72], [-3.95, 1.61, 41.72], [-3.95, 1.61, 39.04], [-4.43, -0.89, 39.04], [-4.43, -0.89, 36.37], [-3.95, 1.61, 36.37], [-3.94, 1.61, 33.7], [-4.43, -0.88, 33.7], [-4.45, -0.92, 31.02], [-3.97, 1.58, 31.07], [-1.45, 1.11, 47.08], [-9.9, -2.39, 47.06], [-9.89, -2.38, 44.4], [-1.45, 1.12, 44.4], [-1.45, 1.11, 41.72], [-9.9, -2.39, 41.72], [-9.9, -2.39, 39.04], [-1.45, 1.11, 39.04], [-1.45, 1.11, 36.37], [-9.9, -2.39, 36.37], [-9.9, -2.39, 33.72], [-1.45, 1.1, 33.7], [-1.47, 1.14, 31.01], [-9.91, -2.37, 31.13], [-9.42, 0.11, 47.08], [-8.94, 2.61, 47.06], [-8.93, 2.62, 44.4], [-9.41, 0.12, 44.4], [-9.42, 0.11, 41.72], [-8.94, 2.61, 41.72], [-8.94, 2.61, 39.04], [-9.42, 0.11, 39.04], [-9.42, 0.11, 36.37], [-8.94, 2.61, 36.37], [-8.94, 2.61, 33.74], [-9.42, 0.11, 33.72], [-9.44, 0.11, 31.06], [-8.95, 2.6, 31.16], [-6.45, 2.11, 47.08], [-5.97, 4.61, 47.06], [-5.96, 4.62, 44.4], [-6.44, 2.12, 44.4], [-6.44, 2.11, 41.72], [-5.97, 4.61, 41.72], [-5.97, 4.61, 39.04], [-6.44, 2.11, 39.04], [-6.44, 2.11, 36.37], [-5.97, 4.61, 36.37], [-5.98, 4.61, 33.67], [-6.44, 2.1, 33.68], [-6.45, 2.13, 30.94], [-5.98, 4.64, 31.02], [-3.47, 4.11, 47.08], [-11.92, 0.61, 47.06], [-11.91, 0.62, 44.4], [-3.46, 4.12, 44.4], [-3.47, 4.11, 41.72], [-11.91, 0.61, 41.72], [-11.91, 0.61, 39.04], [-3.47, 4.11, 39.04], [-3.47, 4.11, 36.37], [-11.91, 0.61, 36.37], [-11.91, 0.61, 33.65], [-3.48, 4.12, 33.68], [-3.49, 4.1, 30.97], [-11.93, 0.6, 30.95]], "relaxed_positions_A": [[-0.3, 0.07, 6.95], [-4.53, 2.76, 6.68], [-6.56, 2.94, 8.56], [-2.52, -0.22, 8.75], [-0.09, 0.08, 11.03], [-4.5, 2.79, 10.95], [-6.36, 2.99, 13.01], [-2.47, -0.21, 13.01], [-4.06, 5.99, 15.1], [-4.49, 2.79, 15.1], [-6.36, 2.99, 17.19], [-2.47, -0.21, 17.19], [-4.06, 5.99, 19.28], [-4.49, 2.79, 19.28], [-6.36, 2.99, 21.36], [-2.47, -0.21, 21.36], [-0.09, 0.07, 23.35], [-4.52, 2.78, 23.44], [-6.58, 2.92, 25.75], [-2.53, -0.24, 25.61], [-0.29, 0.08, 27.44], [-4.57, 2.74, 27.61], [-8.94, 0.07, 6.95], [-9.13, -3.24, 6.68], [-2.24, 2.94, 8.56], [-11.16, -0.22, 8.75], [-8.73, 0.08, 11.03], [-9.1, -3.21, 10.95], [-2.04, 2.99, 13.01], [-11.11, -0.21, 13.01], [-8.66, -0.01, 15.1], [-9.09, -3.21, 15.1], [-2.04, 2.99, 17.19], [-11.11, -0.21, 17.19], [-8.66, -0.01, 19.28], [-9.09, -3.21, 19.28], [-2.04, 2.99, 21.36], [-11.11, -0.21, 21.36], [-8.73, 0.07, 23.34], [-9.11, -3.22, 23.44], [-2.24, 2.91, 25.74], [-11.17, -0.24, 25.6], [-8.94, 0.07, 27.41], [-9.16, -3.27, 27.62], [-4.62, 0.07, 6.95], [-8.85, 2.76, 6.68], [-6.84, -3.07, 8.56], [-6.84, -0.22, 8.75], [-4.41, 0.08, 11.03], [-4.78, -3.21, 10.95], [-6.64, -3.01, 13.01], [-6.79, -0.21, 13.01], [-4.34, -0.01, 15.1], [-8.81, 2.79, 15.1], [-6.64, -3.01, 17.19], [-6.79, -0.21, 17.19], [-4.34, -0.01, 19.28], [-4.77, -3.21, 19.28], [-6.64, -3.01, 21.36], [-6.79, -0.21, 21.36], [-4.41, 0.07, 23.35], [-4.8, -3.23, 23.44], [-6.83, -3.1, 25.75], [-6.85, -0.24, 25.6], [-4.63, 0.09, 27.43], [-8.87, 2.73, 27.64], [-7.4, -2.89, 47.05], [-6.93, -0.39, 47.03], [-6.92, -0.38, 44.37], [-7.4, -2.88, 44.37], [-7.4, -2.89, 41.69], [-6.93, -0.39, 41.69], [-6.93, -0.39, 39.01], [-7.4, -2.89, 39.01], [-7.4, -2.89, 36.34], [-6.93, -0.39, 36.34], [-6.93, -0.39, 33.62], [-7.4, -2.89, 33.62], [-7.4, -2.89, 30.94], [-6.94, -0.38, 30.88], [-4.43, -0.89, 47.05], [-3.95, 1.61, 47.03], [-3.94, 1.62, 44.37], [-4.42, -0.88, 44.37], [-4.43, -0.89, 41.69], [-3.95, 1.61, 41.69], [-3.95, 1.61, 39.01], [-4.43, -0.89, 39.01], [-4.43, -0.89, 36.34], [-3.95, 1.61, 36.34], [-3.95, 1.62, 33.68], [-4.44, -0.88, 33.66], [-4.44, -0.91, 31.01], [-3.96, 1.59, 31.02], [-1.46, 1.11, 47.05], [-9.9, -2.39, 47.03], [-9.89, -2.38, 44.37], [-1.45, 1.12, 44.37], [-1.46, 1.11, 41.69], [-9.9, -2.39, 41.69], [-9.9, -2.39, 39.01], [-1.46, 1.11, 39.01], [-1.46, 1.11, 36.34], [-9.9, -2.39, 36.34], [-9.9, -2.4, 33.7], [-1.45, 1.1, 33.65], [-1.47, 1.13, 31.0], [-9.9, -2.38, 31.09], [-9.42, 0.11, 47.05], [-8.95, 2.61, 47.03], [-8.94, 2.62, 44.37], [-9.42, 0.12, 44.37], [-9.42, 0.11, 41.69], [-8.94, 2.61, 41.69], [-8.94, 2.61, 39.01], [-9.42, 0.11, 39.01], [-9.42, 0.11, 36.34], [-8.94, 2.61, 36.34], [-8.94, 2.61, 33.71], [-9.42, 0.11, 33.67], [-9.44, 0.11, 31.04], [-8.95, 2.6, 31.12], [-6.45, 2.11, 47.05], [-5.97, 4.61, 47.03], [-5.96, 4.62, 44.37], [-6.44, 2.12, 44.37], [-6.45, 2.11, 41.69], [-5.97, 4.61, 41.69], [-5.97, 4.61, 39.01], [-6.45, 2.11, 39.01], [-6.45, 2.11, 36.34], [-5.97, 4.61, 36.34], [-5.98, 4.61, 33.66], [-6.44, 2.1, 33.63], [-6.45, 2.13, 30.94], [-5.98, 4.63, 30.98], [-3.48, 4.11, 47.05], [-11.92, 0.61, 47.03], [-11.91, 0.62, 44.37], [-3.47, 4.12, 44.37], [-3.48, 4.11, 41.69], [-11.92, 0.61, 41.69], [-11.92, 0.61, 39.01], [-3.48, 4.11, 39.01], [-3.48, 4.11, 36.34], [-11.92, 0.61, 36.34], [-11.92, 0.62, 33.64], [-3.48, 4.12, 33.64], [-3.48, 4.1, 30.96], [-11.93, 0.6, 30.88]], "largest_force_eV_per_A": 0.059}, "notes_on_the_results": {"warnings": ["In the slab of KF, the elements' potentials have shifted from the bulk's by amounts that differ by 0.29 eV, and their mean places its edges.", "The comparison with measurements had no search of the whole zone, and took every spin–orbit shift from r²SCAN, so it doesn't test how the edges of GeTe are found here."]}, "run_times": ["structure search with the learned potential PET-MAD and D3 (150 atoms): 191 s on 16 vCPUs (AMD EPYC).", "r²SCAN+rVV10 potentials and edges of a bulk crystal in our DFT code, 2 runs (2 atoms): 5 to 11 s each on 16 vCPUs (AMD EPYC).", "HSE06 band edges of a bulk crystal in our DFT code, 2 runs (2 atoms): 5 to 11 s each on 16 vCPUs (AMD EPYC).", "r²SCAN+rVV10 relaxation of a slab in our DFT code, 3 runs (66 to 150 atoms): 48 to 299 s each on 16 vCPUs (AMD EPYC, Intel Xeon).", "r²SCAN+rVV10 single point of a slab in our DFT code, 3 runs (66 to 150 atoms): 57 to 423 s each on 16 vCPUs (AMD EPYC, Intel Xeon).", "HSE06 band edges of GeTe, at listed points and over the zone, in our DFT code (2 atoms): 11 s on 16 vCPUs (AMD EPYC).", "HSE06 band edges of GeTe over the zone, without and with spin–orbit coupling, each started from r²SCAN, in our DFT code (2 atoms): 110 s on 16 vCPUs (Intel Xeon).", "HSE06 band edges of KF, at listed points and over the zone, in our DFT code (2 atoms): 8 s on 16 vCPUs (Intel Xeon)."]}